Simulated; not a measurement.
{"series": "Pairs of F on a site of O with a defect on a site of Si in orthorhombic Si2N2O, at the charge -2", "what_changes": "the partner", "about": "These values are gathered from the members' own records, and the series may have further members that aren't given here. A pair of members is compared in the methods that have both. The methods disagree on it if two put it in opposite orders, each by more than any stated margin, and it's otherwise too close to tell if one is within that margin. Signs are counted likewise. A percentage is null where the mean size is within the margin. Agreement between methods doesn't show that they're right.", "quantities": [{"quantity": "the relaxation volume with the Fermi level tied to the valence band's edge, in Å³", "methods_and_checks": ["Plane-wave PAW DFT, from supercells' stresses, with each method on its own lattice. Against measurements, and as a share of their mean size, HSE06 missed the volumes of 12 dopants in Si, Ge, GaAs and diamond by 20% on average, the pressure shifts of 16 levels in Si, Ge, GaAs and InP by 19%, and the traceless dipoles of 6 defects in Si and diamond by 26%, with every clear sign right. Most of those levels' shifts are largely the band's own. No other host was checked, and so no oxide or nitride."], "members": [{"member": "Al on a site of Si", "note": "In the search this pair lay above its separated parts at every Fermi level, so it isn't bound, and would last only while they can't move.", "HSE06": 7.3, "DD-r²SCAN": 7.8, "r²SCAN": 9.2}, {"member": "P on a site of Si", "HSE06": 18.6, "DD-r²SCAN": 19.2, "r²SCAN": 21.1}, {"member": "a vacancy of Si", "HSE06": 8.5, "DD-r²SCAN": 8.5, "r²SCAN": 8.9}], "agreement": {"margin": 0.7, "all methods": {"on_each_member's_sign": {"agree": 3, "disagree": 0}, "on_each_pair's_order": {"agree": 2, "disagree": 0, "too_close_to_tell": 1}}, "DD-r²SCAN against HSE06": {"on_each_member's_sign": {"agree": 3, "disagree": 0}, "on_each_pair's_order": {"agree": 2, "disagree": 0, "too_close_to_tell": 1}, "mean_difference": 0.367, "mean_absolute_difference_as_percent_of_the_mean_size": 3.2, "mean_absolute_difference_in_changes_between_members_as_percent_of_their_mean_size": 5.3}, "r²SCAN against HSE06": {"on_each_member's_sign": {"agree": 3, "disagree": 0}, "on_each_pair's_order": {"agree": 2, "disagree": 0, "too_close_to_tell": 1}, "mean_difference": 1.6, "mean_absolute_difference_as_percent_of_the_mean_size": 14.0, "mean_absolute_difference_in_changes_between_members_as_percent_of_their_mean_size": 18.6}}}]}